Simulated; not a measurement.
{"property": "segregation of a dopant, solute or vacancy to a planar fault", "host": "GaP", "host_structure": "zinc-blende", "fault": "intrinsic stacking fault on (1 1 1)", "guest": "Ti on a site of Ga, at a charge of +1", "series": ["Guests on sites of Ga at the intrinsic stacking fault on (1 1 1) in zinc-blende GaP"], "definition": "A segregation energy is that of the cell with the guest at a site, less that with it at the reference, 12.2 Å from the fault's middle. A negative one means that the fault binds the guest. The cell has a uniform background of opposite charge, and no free carriers. The record is for this charge alone, which needn't be the stable one. The fault is polar: in r²SCAN an electron's potential energy steps by −0.003 eV across it, as the height rises towards the cation face. So a positive guest lies 0.003 eV higher anywhere above the fault, until free carriers screen the step. Its energies are shifted to count from the crystal on the other side, with the repeated cell's own field taken out. Every method takes r²SCAN's step, so they agree more than they otherwise would. ", "method": "r²SCAN in VASP 6.6.1, with plane waves and PAW, in a fixed periodic cell of 192 sites, in which the faults lie 25 Å apart and the guest 13.4 Å from its images. The learned potential PET-MAD, which knows no charge, relaxed 24 starts, with the guest or its neighbours pushed off each site. r²SCAN relaxed every atom, from each ideal site, shaken and without symmetry. It took the PAW files P, Ga and Ti_sv, and our own optimiser moved the atoms. Any Bader charges are critic2's, on VASP's grid, and any moments are within the PAW spheres. The plane waves had a cutoff of 350 eV, with Gaussian smearing of 0.01 eV, and energies are taken to zero width. The k-mesh was 2×2×1, shifted off Γ. Each final structure was run with and without spin, unless it had closed shells and a gap of over 0.4 eV, and the lower state kept. HSE06 and PBEsol repeated the main sites as single points on r²SCAN's structures, at 350 and 350 eV. The structures were scaled by 1.001 for PBEsol, which brings the pure host to that functional's own volume. HSE06 began from r²SCAN's spin, at the one k-point (¼, ¼, ¼) and with a coarser grid for the orbitals, and its energies add r²SCAN's change from those to its own mesh and grid. There is no spin–orbit coupling, and no vibration or temperature. Neighbours are listed out to 2.89 Å, or to 1.22 times the nearest one's distance if that is more. The clean fault's and the perfect crystal's values are from smaller cells, with their own meshes and cutoffs. VASP's warning BRMIX is harmless where it comes from starting a charged cell with neutral atoms' densities.", "known_errors": "No segregation energy has been checked against a measurement. Wider or longer cells moved ten guests' energies by 0.003 eV (3%) on average, and at most by 0.019. A search with about three times the starts, and harder shakes, changed one of 32 cases drawn at random by over 0.01 eV: an interstitial H, by 0.08. None of those guests had a lone pair. Any checks and tests that are quoted were made in another program, our DFT code, on like cells. On 33 cases in semiconductors, the two programs' segregation energies differed on average by 0.005 eV (2%) in r²SCAN and 0.004 (2%) in HSE06, and at most by 0.04 of 1.5 eV.", "segregation_energy_on_the_site_nearest_the_fault's_middle_eV": {"r2SCAN": -0.081, "HSE06": -0.071, "PBEsol": -0.083}, "agreement": "The methods agree on the sign. They span 0.012, or 15% of their mean size.", "sites": [{"height_ang": 0.4, "segregation_energy_eV": {"r2SCAN": -0.081, "HSE06": -0.071, "PBEsol": -0.083}, "r2SCAN": {"without_the_guest": {"stacking": "hexagonal", "neighbours_ang": "3 P at 2.369, 1 P at 2.377"}, "neighbours_ang": "4 P at 2.397", "move_off_the_site_ang": 0.03, "bader_charge_e": 1.6, "gap_on_a_mesh_that_misses_the_band_edges_eV": 1.01}}, {"height_ang": -2.78, "segregation_energy_eV": {"r2SCAN": -0.056, "HSE06": -0.051, "PBEsol": -0.062}, "r2SCAN": {"without_the_guest": {"stacking": "hexagonal", "neighbours_ang": "3 P at 2.369, 1 P at 2.377"}, "neighbours_ang": "1 P at 2.384, 3 P at 2.397", "move_off_the_site_ang": 0.01, "bader_charge_e": 1.6, "gap_on_a_mesh_that_misses_the_band_edges_eV": 1.0}}, {"height_ang": 3.57, "segregation_energy_eV": {"r2SCAN": -0.034}, "r2SCAN": {"without_the_guest": {"stacking": "cubic", "neighbours_ang": "4 P at 2.368"}, "neighbours_ang": "3 P at 2.395, 1 P at 2.402", "move_off_the_site_ang": 0.05, "bader_charge_e": 1.6, "gap_on_a_mesh_that_misses_the_band_edges_eV": 0.93}}, {"height_ang": -5.94, "segregation_energy_eV": {"r2SCAN": -0.002}, "r2SCAN": {"without_the_guest": {"stacking": "cubic", "neighbours_ang": "4 P at 2.367"}, "neighbours_ang": "1 P at 2.389, 3 P at 2.394", "move_off_the_site_ang": 0.0, "bader_charge_e": 1.6, "gap_on_a_mesh_that_misses_the_band_edges_eV": 0.92}}, {"height_ang": 9.88, "segregation_energy_eV": {"r2SCAN": 0.003}, "r2SCAN": {"without_the_guest": {"stacking": "cubic", "neighbours_ang": "4 P at 2.367"}, "neighbours_ang": "4 P at 2.393", "move_off_the_site_ang": 0.0, "bader_charge_e": 1.6, "gap_on_a_mesh_that_misses_the_band_edges_eV": 0.88}}, {"height_ang": -12.25, "role": "the reference", "stands_at_eV": 0.0, "r2SCAN": {"without_the_guest": {"stacking": "cubic", "neighbours_ang": "4 P at 2.367"}, "neighbours_ang": "4 P at 2.393", "move_off_the_site_ang": 0.0, "bader_charge_e": 1.6, "gap_on_a_mesh_that_misses_the_band_edges_eV": 0.87}}], "clean_fault_r2SCAN": {"energy_mJ_per_m2": 45.1, "expansion_along_the_normal_ang": 0.031, "volume_for_each_site_ang3": 20.44}, "perfect_crystal_r2SCAN": {"space_group": "F-43m (216)", "unstrained_cell_to_which_the_indices_refer": {"a_ang": 5.466, "b_ang": 5.466, "c_ang": 5.466, "alpha": 90.0, "beta": 90.0, "gamma": 90.0}, "bulk_modulus_at_fixed_shape_and_sites_GPa": 91, "unstrained_gap_on_its_own_denser_mesh_eV": 1.9}, "structures_r2SCAN": {"about": "The atoms are those nearest the guest, in Å from it, with z along the fault's normal.", "cell_ang": [[11.596, -6.695, 0.0], [0.0, 13.39, 0.0], [0.0, 0.0, 25.28]], "at_a_height_of_0.4_ang": ["Ti 0.000 0.000 0.000", "P 0.000 0.000 2.395", "P -1.964 -1.134 -0.776", "P 0.001 2.268 -0.776", "P 1.965 -1.134 -0.777", "Ga -1.941 -1.121 -3.181", "Ga 0.001 2.244 -3.182", "Ga 1.943 -1.121 -3.183", "Ga -1.934 -3.388 0.047", "Ga -3.901 0.019 0.047", "Ga 1.967 3.369 0.046", "Ga 3.902 0.019 0.046", "Ga 1.936 -3.388 0.046", "Ga -1.966 3.370 0.046", "Ga -1.962 -1.133 3.208", "Ga 0.000 2.265 3.208", "Ga 1.962 -1.133 3.208", "P 0.001 0.001 -3.945"], "at_the_reference": ["Ti 0.000 0.000 0.000", "P -0.001 0.002 2.392", "P -1.953 1.128 -0.799", "P -0.001 -2.256 -0.800", "P 1.955 1.129 -0.800", "Ga 3.897 -0.019 0.015", "Ga -1.966 -3.365 0.015", "Ga 1.965 -3.365 0.014", "Ga -3.897 -0.019 0.015", "Ga -1.932 3.385 0.014", "Ga 1.932 3.386 0.015", "Ga 1.964 -1.133 3.175", "Ga -1.967 -1.133 3.175", "Ga -1.933 1.115 -3.201", "Ga 1.933 1.116 -3.202", "Ga 0.000 -2.233 -3.202", "Ga -0.002 2.271 3.175"]}, "run_times": ["r²SCAN relaxation of the perfect crystal, in VASP (2 atoms): 101 s on 16 vCPUs (AMD EPYC).", "r²SCAN relaxation of a fault, with single points of it and of the perfect crystal, in VASP, 2 runs (16 to 28 atoms): 379 to 705 s each on 32 vCPUs (AMD EPYC).", "a search of a guest's sites and forms on the learned potential PET-MAD (192 atoms): 126 s on 16 vCPUs (AMD EPYC).", "r²SCAN runs of the wide cell without a guest, in VASP, 2 runs (192 atoms): 492 to 2,044 s each on 32 vCPUs (AMD EPYC, Intel Xeon).", "r²SCAN relaxation and single point of a guest at one site, in VASP, 6 runs (192 atoms): 1,654 to 2,196 s each on 32 vCPUs (AMD EPYC).", "HSE06 single points on r²SCAN's structures, in VASP, 3 runs (192 atoms): 2,428 to 2,633 s each on 32 vCPUs (AMD EPYC).", "PBEsol search for the perfect crystal's volume, in VASP (2 atoms): 11 s on 16 vCPUs (AMD EPYC).", "PBEsol single points on r²SCAN's structures, in VASP, 3 runs (192 atoms): 376 to 456 s each on 32 vCPUs (AMD EPYC, Intel Xeon)."]}